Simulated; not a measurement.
{"series": "Solutes and the host's own atoms diffusing along the Σ11 (113)[1-10] symmetric tilt boundary of Ag (fcc)", "what_changes": "the moving element", "about": "These values are gathered from the members' own records, and the series may have further members that aren't given here. A pair of members is compared in the methods that have both. The methods disagree on it if two put it in opposite orders, each by more than any stated margin, and it's otherwise too close to tell if one is within that margin. Signs are counted likewise. A percentage is null where the mean size is within the margin. Agreement between methods doesn't show that they're right.", "quantities": [{"quantity": "activation energy in the easiest direction, in eV", "methods_and_checks": ["r²SCAN forms and saddles in the DFT code, from a learned potential's search, with the other methods as single points on those structures, scaled to their own lattices. They're at 0 K, with one defect in a small periodic cell. Each activation energy counts from the lowest state in its own cell, so a boundary that binds the mover can have a higher one than the crystal and still carry more. H, B, C, N and O were made to travel only as interstitials. This sort missed its lab check, of activation energies in metals. Differences between guests in one metal were off by 0.41 eV, or 148% of their measured size. Differences between metals' self-diffusion were off by 0.50 eV, or 54% of their measured size. Most guests' measurements are of the triple product, which includes segregation, and were compared with the route's top over the guest in the perfect crystal. The median of three of our higher-energy boundaries stood for a polycrystal. Each was taken in its easiest direction, though a real polycrystal needs the harder ones too."], "members": [{"member": "H", "r²SCAN": 0.13, "PBEsol": 0.2, "RPBE": 0.09}, {"member": "B", "r²SCAN": 1.01, "PBEsol": 1.19, "RPBE": 0.85}, {"member": "C", "note": "For C as an interstitial, at the boundary: at its highest point along [1-10] the two sides have sheared by 0.4 Å, which one defect couldn't do to a wide boundary, so that barrier may depend on the cell's width.", "r²SCAN": 0.77, "PBEsol": 0.87, "RPBE": 0.6}, {"member": "N", "r²SCAN": 0.71, "PBEsol": 0.79, "RPBE": 0.53}, {"member": "O", "note": "For O as an interstitial, at the boundary: at its highest point along [1-10] the two sides have sheared by 0.5 Å, which one defect couldn't do to a wide boundary, so that barrier may depend on the cell's width.", "r²SCAN": 0.71, "PBEsol": 0.81, "RPBE": 0.58}, {"member": "F", "r²SCAN": 0.54, "PBEsol": 0.71, "RPBE": 0.52}, {"member": "Si", "r²SCAN": 1.09, "PBEsol": 1.26, "RPBE": 0.9}, {"member": "S", "r²SCAN": 1.0, "PBEsol": 1.16, "RPBE": 0.8}, {"member": "Cl", "r²SCAN": 0.91, "PBEsol": 1.05, "RPBE": 0.7}, {"member": "Ag's own atoms", "note": "For the Ag interstitial, at the boundary: in this narrow cell it can travel through its periodic image, by a closed row of displaced atoms or by leaving a part of itself behind, which is no lone defect's route. Such forms, and the hops whose proposed paths do so, were set aside. ", "r²SCAN": 0.96, "PBEsol": 1.12, "RPBE": 0.75}], "agreement": {"margin": 0.05, "all methods": {"on_each_member's_sign": {"agree": 10, "disagree": 0}, "on_each_pair's_order": {"agree": 37, "disagree": 0, "too_close_to_tell": 8}}, "PBEsol against r²SCAN": {"on_each_member's_sign": {"agree": 10, "disagree": 0}, "on_each_pair's_order": {"agree": 40, "disagree": 0, "too_close_to_tell": 5}, "mean_difference": 0.133, "mean_absolute_difference_as_percent_of_the_mean_size": 17.0, "mean_absolute_difference_in_changes_between_members_as_percent_of_their_mean_size": 15.2}, "RPBE against r²SCAN": {"on_each_member's_sign": {"agree": 10, "disagree": 0}, "on_each_pair's_order": {"agree": 37, "disagree": 0, "too_close_to_tell": 8}, "mean_difference": -0.151, "mean_absolute_difference_as_percent_of_the_mean_size": 19.3, "mean_absolute_difference_in_changes_between_members_as_percent_of_their_mean_size": 23.5}}}, {"quantity": "segregation energy of the lowest state, in eV (negative where it's bound)", "methods_and_checks": ["r²SCAN forms and saddles in the DFT code, from a learned potential's search, with the other methods as single points on those structures, scaled to their own lattices. They're at 0 K, with one defect in a small periodic cell. Each activation energy counts from the lowest state in its own cell, so a boundary that binds the mover can have a higher one than the crystal and still carry more. H, B, C, N and O were made to travel only as interstitials. This sort missed its lab check, of activation energies in metals. Differences between guests in one metal were off by 0.41 eV, or 148% of their measured size. Differences between metals' self-diffusion were off by 0.50 eV, or 54% of their measured size. Most guests' measurements are of the triple product, which includes segregation, and were compared with the route's top over the guest in the perfect crystal. The median of three of our higher-energy boundaries stood for a polycrystal. Each was taken in its easiest direction, though a real polycrystal needs the harder ones too."], "members": [{"member": "H", "r²SCAN": -0.08, "PBEsol": -0.09, "RPBE": -0.06}, {"member": "B", "r²SCAN": -0.52, "PBEsol": -0.64, "RPBE": -0.37}, {"member": "C", "note": "For C as an interstitial, at the boundary: at its highest point along [1-10] the two sides have sheared by 0.4 Å, which one defect couldn't do to a wide boundary, so that barrier may depend on the cell's width.", "r²SCAN": -0.31, "PBEsol": -0.4, "RPBE": -0.18}, {"member": "N", "r²SCAN": -0.37, "PBEsol": -0.48, "RPBE": -0.26}, {"member": "O", "note": "For O as an interstitial, at the boundary: at its highest point along [1-10] the two sides have sheared by 0.5 Å, which one defect couldn't do to a wide boundary, so that barrier may depend on the cell's width.", "r²SCAN": -0.48, "PBEsol": -0.63, "RPBE": -0.4}, {"member": "F", "r²SCAN": -0.19, "PBEsol": -0.22, "RPBE": -0.19}, {"member": "Si", "r²SCAN": -0.06, "PBEsol": -0.12, "RPBE": -0.05}, {"member": "S", "r²SCAN": -0.09, "PBEsol": -0.14, "RPBE": -0.08}, {"member": "Cl", "r²SCAN": -0.2, "PBEsol": -0.24, "RPBE": -0.19}], "agreement": {"margin": 0.05, "all methods": {"on_each_member's_sign": {"agree": 8, "disagree": 0, "too_close_to_tell": 1}, "on_each_pair's_order": {"agree": 29, "disagree": 0, "too_close_to_tell": 7}}, "PBEsol against r²SCAN": {"on_each_member's_sign": {"agree": 9, "disagree": 0}, "on_each_pair's_order": {"agree": 31, "disagree": 0, "too_close_to_tell": 5}, "mean_difference": -0.0733, "mean_absolute_difference_as_percent_of_the_mean_size": 28.7, "mean_absolute_difference_in_changes_between_members_as_percent_of_their_mean_size": 27.2}, "RPBE against r²SCAN": {"on_each_member's_sign": {"agree": 8, "disagree": 0, "too_close_to_tell": 1}, "on_each_pair's_order": {"agree": 29, "disagree": 0, "too_close_to_tell": 7}, "mean_difference": 0.0578, "mean_absolute_difference_as_percent_of_the_mean_size": 22.6, "mean_absolute_difference_in_changes_between_members_as_percent_of_their_mean_size": 33.1}}}, {"quantity": "activation energy in the easiest direction less the perfect crystal's, in eV", "methods_and_checks": ["r²SCAN forms and saddles in the DFT code, from a learned potential's search, with the other methods as single points on those structures, scaled to their own lattices. They're at 0 K, with one defect in a small periodic cell. Each activation energy counts from the lowest state in its own cell, so a boundary that binds the mover can have a higher one than the crystal and still carry more. H, B, C, N and O were made to travel only as interstitials. This sort missed its lab check, of activation energies in metals. Differences between guests in one metal were off by 0.41 eV, or 148% of their measured size. Differences between metals' self-diffusion were off by 0.50 eV, or 54% of their measured size. Most guests' measurements are of the triple product, which includes segregation, and were compared with the route's top over the guest in the perfect crystal. The median of three of our higher-energy boundaries stood for a polycrystal. Each was taken in its easiest direction, though a real polycrystal needs the harder ones too."], "members": [{"member": "H", "r²SCAN": -0.05, "PBEsol": -0.05, "RPBE": -0.05}, {"member": "B", "r²SCAN": 0.13, "PBEsol": 0.19, "RPBE": 0.04}, {"member": "C", "note": "For C as an interstitial, at the boundary: at its highest point along [1-10] the two sides have sheared by 0.4 Å, which one defect couldn't do to a wide boundary, so that barrier may depend on the cell's width.", "r²SCAN": -0.08, "PBEsol": -0.07, "RPBE": -0.11}, {"member": "N", "r²SCAN": 0.07, "PBEsol": 0.12, "RPBE": 0.03}, {"member": "O", "note": "For O as an interstitial, at the boundary: at its highest point along [1-10] the two sides have sheared by 0.5 Å, which one defect couldn't do to a wide boundary, so that barrier may depend on the cell's width.", "r²SCAN": 0.24, "PBEsol": 0.33, "RPBE": 0.22}, {"member": "F", "r²SCAN": -0.2, "PBEsol": -0.26, "RPBE": -0.16}, {"member": "Si", "r²SCAN": -0.07, "PBEsol": -0.1, "RPBE": -0.07}, {"member": "S", "r²SCAN": -0.15, "PBEsol": -0.23, "RPBE": -0.1}, {"member": "Cl", "r²SCAN": -0.24, "PBEsol": -0.36, "RPBE": -0.21}, {"member": "Ag's own atoms", "note": "For the Ag interstitial, at the boundary: in this narrow cell it can travel through its periodic image, by a closed row of displaced atoms or by leaving a part of itself behind, which is no lone defect's route. Such forms, and the hops whose proposed paths do so, were set aside. ", "r²SCAN": -0.48, "PBEsol": -0.6, "RPBE": -0.43}], "agreement": {"margin": 0.05, "all methods": {"on_each_member's_sign": {"agree": 7, "disagree": 0, "too_close_to_tell": 3}, "on_each_pair's_order": {"agree": 35, "disagree": 0, "too_close_to_tell": 10}}, "PBEsol against r²SCAN": {"on_each_member's_sign": {"agree": 9, "disagree": 0, "too_close_to_tell": 1}, "on_each_pair's_order": {"agree": 40, "disagree": 0, "too_close_to_tell": 5}, "mean_difference": -0.02, "mean_absolute_difference_as_percent_of_the_mean_size": 36.3, "mean_absolute_difference_in_changes_between_members_as_percent_of_their_mean_size": 37.7}, "RPBE against r²SCAN": {"on_each_member's_sign": {"agree": 7, "disagree": 0, "too_close_to_tell": 3}, "on_each_pair's_order": {"agree": 35, "disagree": 0, "too_close_to_tell": 10}, "mean_difference": -0.001, "mean_absolute_difference_as_percent_of_the_mean_size": 20.5, "mean_absolute_difference_in_changes_between_members_as_percent_of_their_mean_size": 22.3}}}, {"quantity": "activation energy of that mover's dilute flux in the easiest direction less the perfect crystal's, in eV (with the segregation energy counted)", "methods_and_checks": ["r²SCAN forms and saddles in the DFT code, from a learned potential's search, with the other methods as single points on those structures, scaled to their own lattices. They're at 0 K, with one defect in a small periodic cell. Each activation energy counts from the lowest state in its own cell, so a boundary that binds the mover can have a higher one than the crystal and still carry more. H, B, C, N and O were made to travel only as interstitials. This sort missed its lab check, of activation energies in metals. Differences between guests in one metal were off by 0.41 eV, or 148% of their measured size. Differences between metals' self-diffusion were off by 0.50 eV, or 54% of their measured size. Most guests' measurements are of the triple product, which includes segregation, and were compared with the route's top over the guest in the perfect crystal. The median of three of our higher-energy boundaries stood for a polycrystal. Each was taken in its easiest direction, though a real polycrystal needs the harder ones too."], "members": [{"member": "H", "r²SCAN": -0.14, "PBEsol": -0.14, "RPBE": -0.12}, {"member": "B", "r²SCAN": -0.39, "PBEsol": -0.45, "RPBE": -0.33}, {"member": "C", "note": "For C as an interstitial, at the boundary: at its highest point along [1-10] the two sides have sheared by 0.4 Å, which one defect couldn't do to a wide boundary, so that barrier may depend on the cell's width.", "r²SCAN": -0.39, "PBEsol": -0.48, "RPBE": -0.29}, {"member": "N", "r²SCAN": -0.29, "PBEsol": -0.36, "RPBE": -0.24}, {"member": "O", "note": "For O as an interstitial, at the boundary: at its highest point along [1-10] the two sides have sheared by 0.5 Å, which one defect couldn't do to a wide boundary, so that barrier may depend on the cell's width.", "r²SCAN": -0.24, "PBEsol": -0.3, "RPBE": -0.18}, {"member": "F", "r²SCAN": -0.39, "PBEsol": -0.48, "RPBE": -0.36}, {"member": "Si", "r²SCAN": -0.12, "PBEsol": -0.21, "RPBE": -0.13}, {"member": "S", "r²SCAN": -0.24, "PBEsol": -0.36, "RPBE": -0.18}, {"member": "Cl", "r²SCAN": -0.44, "PBEsol": -0.59, "RPBE": -0.4}], "agreement": {"margin": 0.05, "all methods": {"on_each_member's_sign": {"agree": 9, "disagree": 0}, "on_each_pair's_order": {"agree": 23, "disagree": 0, "too_close_to_tell": 13}}, "PBEsol against r²SCAN": {"on_each_member's_sign": {"agree": 9, "disagree": 0}, "on_each_pair's_order": {"agree": 26, "disagree": 0, "too_close_to_tell": 10}, "mean_difference": -0.0811, "mean_absolute_difference_as_percent_of_the_mean_size": 27.7, "mean_absolute_difference_in_changes_between_members_as_percent_of_their_mean_size": 34.7}, "RPBE against r²SCAN": {"on_each_member's_sign": {"agree": 9, "disagree": 0}, "on_each_pair's_order": {"agree": 23, "disagree": 0, "too_close_to_tell": 13}, "mean_difference": 0.0456, "mean_absolute_difference_as_percent_of_the_mean_size": 16.3, "mean_absolute_difference_in_changes_between_members_as_percent_of_their_mean_size": 25.8}}}]}